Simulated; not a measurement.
{"formula": "LiLuF4", "space_group": "I4_1/a", "property": "the elastic constants, and the bulk, shear and Young's moduli, in a hybrid", "method": {"name": "small strains in a hybrid, starting from the crystal as relaxed in r²SCAN0", "program": "dft", "run_in": "r²SCAN0", "as_run": ["The DFT code strained the relaxed crystal in r²SCAN0. Its stresses are corrected for a coarse k-mesh by runs of r²SCAN."], "in_general": "The crystal is strained slightly along each independent direction, in the hybrid that relaxed it and its own magnetic order. Each cell's atoms are relaxed on a coarse k-mesh, and r²SCAN's change of stress on a fine one corrects for that, except in a magnetic or correlated insulator, or where a strain nearly closes r²SCAN's gap. The moduli are Hill's means at 0 K. The DFT code relaxes the crystal and each strained cell's atoms, and gives the stresses. Our own scripts combine them and fit the constants."}, "notes": ["The DFT code strained the relaxed crystal in r²SCAN0. Its stresses are corrected for a coarse k-mesh by runs of r²SCAN."], "structure": {"origin_choice": 2, "cell": {"a": 5.087, "c": 10.487}, "sites": [["Li", "4a", 0, 0.25, 0.125], ["Lu", "4b", 0, 0.25, 0.625], ["F", "16f", 0.1656, 0.0328, 0.7941]], "relaxed_in": "r²SCAN0", "starting_structure": "a guess, made by putting other elements into another crystal's structure, and relaxing or resizing it with learned potentials"}, "values": {"bulk_modulus_in_GPa": 96, "shear_modulus_in_GPa": 38, "Young's_modulus_in_GPa": 100}, "notes_on_the_results": {"notes": ["Elastic constants in GPa (atoms relaxed under strains of about 1%, x along a and y in the plane of a and b): C₁₁ = 142, C₁₂ = 61.6, C₁₃ = 70.2, C₃₃ = 190, C₄₄ = 45.5, C₆₆ = 24.5, C₁₆ = 13.9.", "A polycrystal, by Hill's mean: bulk modulus 96.5 GPa, shear modulus 37.8 GPa, Young's modulus 100 GPa, Poisson's ratio 0.33.", "Held at r²SCAN0's lattice and not its own, and with its atoms relaxed, r²SCAN gives a bulk modulus of 98.2 GPa and a shear modulus of 35.3 GPa."]}, "run_times": {"this_calculation": ["r²SCAN relaxation in a fixed cell for the elastic constants (12 atoms, 128 k-points, 3 steps): 30 s on 4 vCPUs (Intel Xeon).", "r²SCAN relaxation in a fixed cell for the elastic constants, 4 runs (12 atoms, 128 k-points, 4 steps): 8 to 10 s each on 16 vCPUs (AMD EPYC), summing to 35 s.", "r²SCAN0 relaxation in a fixed cell for the elastic constants, 4 runs (12 atoms, 3×3×3 k-mesh): from 10 s (3 steps) to 32 s (2 steps) on 16 vCPUs, summing to 82 s.", "r²SCAN single point for the elastic constants, 8 runs (12 atoms): from 6 s (3×3×3 k-mesh) to 26 s (128 k-points) on 4 vCPUs, summing to 91 s.", "Together these used 39 vCPU-minutes."]}}